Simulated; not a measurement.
{"formula": "Fr4OsO4", "space_group": "I4/m", "property": "Bader charges", "method": {"name": "r²SCAN+rVV10, with Bader's analysis of the density", "program": "our DFT code", "known_error": "In our tests on over 100 crystals, our DFT code's and VASP's mean charges of an element differed by 0.01 e in the median, and by about 0.3 e at most, in perchlorates, where our DFT code's match a calculation with all the electrons."}, "notes": ["A Bader charge is not an oxidation state: in a salt it's usually smaller, and in an alloy it also counts how the atoms share the space.", "Our own script averages the atoms' charges, and gives any maximum of the density on a bond between two like atoms of a non-metal or metalloid to those atoms.", "The values leave out spin–orbit coupling.", "The remaining notes are on the crystal's structure and ground state.", "Nearly all the compounds of Fr from which the hull is built are copies of like elements' compounds, so a missing competing phase is likelier than usual.", "Without a U, the gap in r²SCAN+rVV10 of a compound with moments on an open d shell can be several times too narrow.", "With spin–orbit coupling a gap in r²SCAN+rVV10 is usually too narrow, so it needn't be nearer the real one than the gap without.", "The magnetic orders were compared without spin–orbit coupling, which is strong on Os, and can change which is lowest.", "r²SCAN+rVV10 can choose the wrong magnetic order, or give one to a crystal that really has none."], "structure": {"cell": {"a": 8.749, "c": 6.001}, "sites": [["Fr", "8h", 0.2025, 0.3958, 0], ["Os", "2a", 0, 0, 0], ["O", "8h", 0.0673, 0.7936, 0]], "relaxed_in": "r²SCAN+rVV10", "starting_structure": "a guess, made by putting other elements into another crystal's structure, with its cell estimated from like compounds, by learned potentials and a fit to DFT's volumes"}, "values": {"mean_charges_e": {"Fr": 0.82, "Os": 1.54, "O": -1.21}, "mean_basin_volumes_Å3": {"Fr": 36.5, "Os": 21.9, "O": 15.4}}, "ground_state": {"method": "r²SCAN+rVV10", "program": "our DFT code", "energy_above_hull_meV_per_atom": 0, "magnetic_order": "antiferromagnetic"}, "run_times": {"this_property": ["Our DFT code, r²SCAN+rVV10 single point with Bader charges (18 atoms, 108 k-points, spin-polarised): 39 s on 16 vCPUs (AMD EPYC)."]}}